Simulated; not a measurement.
{"series": "Interstitials at the intrinsic stacking fault on (1 1 1) in zinc-blende BN", "what_changes": "the guest", "about": "These values are gathered from the members' own records, and the series may have further members that aren't given here. A pair of members is compared in the methods that have both. The methods disagree on it if two put it in opposite orders, each by more than any stated margin, and it's otherwise too close to tell if one is within that margin. Signs are counted likewise. A percentage is null where the mean size is within the margin. Agreement between methods doesn't show that they're right.", "quantities": [{"quantity": "the segregation energy on the lowest site found in the fault's own layers, in eV", "methods_and_checks": [{"for": ["interstitial H, at a charge of +1", "interstitial Li, at a charge of +1", "interstitial Na, at a charge of +1", "interstitial Cu, at a charge of +1"], "about": "Each energy is against a site far from the fault, and is negative where the fault binds the guest. The fault is polar: in r²SCAN an electron's potential energy steps by +0.083 eV across it, as the height rises towards the cation face. So a positive guest lies 0.083 eV higher anywhere below the fault, until free carriers screen the step. Its energies are shifted to count from the crystal on the other side, with the repeated cell's own field taken out. Every method takes r²SCAN's step, so they agree more than they otherwise would. r²SCAN relaxed a member in the DFT code, with plane waves and PAW, and any other functional is a single point on that structure, scaled to its own volume but for HSE06 and TASK. No segregation energy has been checked against a measurement."}, {"for": ["interstitial He, neutral"], "about": "Each energy is against a site far from the fault, and is negative where the fault binds the guest. r²SCAN relaxed a member in the DFT code, with plane waves and PAW, and any other functional is a single point on that structure, scaled to its own volume but for HSE06 and TASK. No segregation energy has been checked against a measurement."}], "members": [{"member": "interstitial H, at a charge of +1", "r2SCAN": -0.144, "HSE06": -0.153, "PBEsol": -0.121}, {"member": "interstitial He, neutral", "r2SCAN": -0.759, "HSE06": -0.742, "PBEsol": -0.72}, {"member": "interstitial Li, at a charge of +1", "r2SCAN": -0.657, "HSE06": -0.652, "PBEsol": -0.655}, {"member": "interstitial Na, at a charge of +1", "r2SCAN": -1.995, "HSE06": -1.979, "PBEsol": -1.959}, {"member": "interstitial Cu, at a charge of +1", "r2SCAN": -0.762, "HSE06": -0.749, "PBEsol": -0.742}], "agreement": {"margin": 0.01, "all methods": {"on_each_member's_sign": {"agree": 5, "disagree": 0}, "on_each_pair's_order": {"agree": 9, "disagree": 0, "too_close_to_tell": 1}}, "HSE06 against r2SCAN": {"on_each_member's_sign": {"agree": 5, "disagree": 0}, "on_each_pair's_order": {"agree": 9, "disagree": 0, "too_close_to_tell": 1}, "mean_difference": 0.0084, "mean_absolute_difference_as_percent_of_the_mean_size": 1.4, "mean_absolute_difference_in_changes_between_members_as_percent_of_their_mean_size": 1.7}, "PBEsol against r2SCAN": {"on_each_member's_sign": {"agree": 5, "disagree": 0}, "on_each_pair's_order": {"agree": 9, "disagree": 0, "too_close_to_tell": 1}, "mean_difference": 0.024, "mean_absolute_difference_as_percent_of_the_mean_size": 2.8, "mean_absolute_difference_in_changes_between_members_as_percent_of_their_mean_size": 2.4}}}]}